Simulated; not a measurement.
{"material": "P4₂/mnm TaO₂(110) on P6₃mc AlN(11-20)", "family": "metals on semiconductors and insulators", "design": {"substrate": "AlN", "film": "TaO2", "fit": 1}, "method": "One abrupt interface between two stoichiometric slabs in vacuum, at 0 K, with the film strained to the substrate. Indices are on the axes of each space group's standard setting. Each crystal was relaxed beforehand in r²SCAN+rVV10 in VASP. The learned potential PET-MAD ranked its faces and endings, and with D3 chose the arrangement, and but for magnetic metals and some other magnets set the film's thinning and inner displacements and each slab's far face, which DFT holds as they are. r²SCAN+rVV10 in our DFT code (PAW, 480 eV, dipole correction) relaxed up to 6 Å on each side of the interface, and the same atoms of each slab alone, for up to three pairs of endings. The values are those of the pair with the highest work of separation less the cost of its two cuts, which is the potential's less what the bare slabs gain in DFT. Band edges are those of the unstrained bulk crystals in HSE06, plus any spin–orbit shift from r²SCAN in VASP, lined up by the atoms' potentials in each slab's middle, and followed to the interface along any field there.", "check_against_measurements": {"summary": "The barriers were compared with published measurements on 249 pairs, whatever face was measured and with a pair's two barriers related by its measured gap, and were 0.45 eV off for electrons and 0.53 for holes (root mean square), with the largest misses on wide gaps. Their differences between two substrates under one metal beat predicting none, though for electrons only narrowly without the gaps of over 5 eV, but those between two metals on one substrate didn't: they were 0.44 eV off against 0.38, though 70% of those measured at 0.2 eV or more had the right sign. The works were compared with those of 62 pairs, mostly from liquid drops on ceramics or glass and then raised by 28% (the median by which the solid metals' calculated surface energies exceed their liquids' measured surface tensions), and were 0.76 J/m² too high on average, most of all on nitrides, SiC and diamond, and their differences were worse than predicting none (1.04 against 0.54 J/m²). The dipole is unchecked. Where two metals' barriers were calculated to differ by 0.65 eV or more, the measured difference was typically a third of that, so a ranking of metals is the calculation's, and may not hold in real contacts. The 25 electron barriers that were calculated at 0.6 eV or less, with 1.5 eV or more for holes, were 0.5 eV too low on average. About a fifth of the library was added after this comparison: most of its magnets, ordered alloys and semimetals, every crystal of over 24 atoms, and those with Pr, Nd or a noble gas. Eleven electron barriers with those metals, seven of them Cr's, were then 0.77 eV off, or 0.43 without Cr on BN, which was 2.2 eV too low. Three more were stopped unfinished.", "properties": {"electron barrier": {"bar": "missed, with an error in a change of substrate of 0.63 eV, against a bar of 0.40 and 1.31 for predicting no change", "least_change_taken_as_resolved": "0.65 eV"}, "hole barrier": {"bar": "missed, with an error in a change of substrate of 0.80 eV, against a bar of 0.40 and 1.71 for predicting no change", "least_change_taken_as_resolved": "0.8 eV"}}, "failed": {"a barrier's change between two metals on one substrate": "an error of 0.44 eV, against a bar of 0.40 and 0.38 for predicting no change", "work of separation": "an error in a change of 1.04 J/m², against a bar of 0.45 and 0.54 for predicting no change"}}, "known_limit": "Against measurements of liquid metals on crystals with a gap, this method's works of separation did worse than predicting no change. They are those of ideal, clean faces, and can be many times the measured ones, above all on diamond, SiC and nitrides.", "warnings": ["Nothing tests how far the two crystals would react in time, or whether this interface could be grown. Other faces, endings or oxygen contents can give very different values."], "caution": "Some of these results are doubtful; see the notes after them.", "substrate": {"formula": "AlN", "space_group": "P6_3mc", "lattice_lengths_A": [3.102, 3.102, 4.972], "face": "(11-20)", "cells_in_the_ending": 1, "outer_planes_before_relaxing": "Al₂N₂, Al₂N₂ at 1.6 Å", "on_the_relaxed_bare_face": "each element's outermost atom lies at a depth of 0.0 Å for N and 0.2 Å for Al", "hse06_gap_eV": 5.64, "r2scan_rvv10_gap_without_spin_orbit_coupling_eV": 4.88, "spin_orbit_coupling_included": false, "bare_ionisation_energy_eV": 6.84, "bare_electron_affinity_eV": 1.2}, "film": {"formula": "TaO2", "space_group": "P4_2/mnm", "lattice_lengths_A": [4.948, 4.948, 2.853], "face": "(110)", "cells_in_the_ending": 1, "outer_planes_before_relaxing": "O, Ta₂O₂ at 1.5 Å", "on_the_relaxed_bare_face": "each element's outermost atom lies at a depth of 0.0 Å for O and 1.1 Å for Ta", "note": "The lattice lengths are the unstrained crystal's, and the bare levels the strained film's.", "bare_work_function_eV": 4.06}, "fit": "4 cells of TaO₂(110) on 3 of AlN(11-20), with [1-11] along [1-101], in 80.1 Å² and 240 atoms; the film is strained by +3.9% and −3.5% in the plane and −1.0% along its normal", "values": {"electron_barrier_eV": 2.25, "hole_barrier_eV": 3.4, "work_of_separation_J_per_m2": 1.48, "shortest_distance_across_A": 1.81, "interface_dipole_eV": 0.62}, "standard_errors": {}, "definitions": {"electron_barrier_eV": "The substrate's conduction edge less the Fermi level.", "hole_barrier_eV": "The Fermi level less the substrate's valence edge.", "work_of_separation_J_per_m2": "The energy to part the interface into two relaxed slabs, with the film still strained.", "shortest_distance_across_A": "The shortest distance between an atom of the substrate and one of the film.", "interface_dipole_eV": "How far joining raises the film's levels against the substrate's, from where a common vacuum level puts them."}, "search": ["the learned potential PET-MAD, with D3's dispersion, relaxed 32 placings, and has a work of separation of 1.86 J/m² for this one", "AlN ends, before relaxing and in one cell of its face, in Al₂N₂, Al₂N₂ at 1.6 Å", "TaO₂ ends, before relaxing and in one cell of its face, in O, Ta₂O₂ at 1.5 Å"], "other_endings": [], "bonding": "shortest distance across 1.81 Å (O–Al, the film's atom first); contacts within 1.17 times their covalent radii and 0.7 Å of both atoms' shortest: O–Al 6.2 per nm² at 1.81–1.85 Å, Ta–N 7.5 per nm² at 2.15–2.61 Å, Ta–Al 2.5 per nm² at 2.75–2.83 Å", "structure": {"cell_A": [[4.972, 5.372, 0.0], [-9.944, 5.372, 0.0], [0.0, 0.0, 44.8]], "symbols": "Al Al N N Al Al N N Al Al N N Al Al N N Al Al N N Al Al N N Al Al N N Al Al N N Al Al N N Al Al N N Al Al N N Al Al N N Al Al N N Al Al N N Al Al N N Al Al N N Al Al N N Al Al N N Al Al N N Al Al N N Al Al N N Al Al N N Al Al N N Al Al N N Al Al N N Al Al N N Al Al N N Al Al N N Al Al N N Al Al N N Al Al N N Al Al N N Al Al N N Al Al N N Al Al N N Al Al N N O Ta Ta O O O O Ta Ta O O O O Ta Ta O O O O Ta Ta O O O O Ta Ta O O O O Ta Ta O O O O Ta Ta O O O O Ta Ta O O O O Ta Ta O O O O Ta Ta O O O O Ta Ta O O O O Ta Ta O O O O Ta Ta O O O O Ta Ta O O O O Ta Ta O O O O Ta Ta O O O", "substrate_atoms": 144, "positions_from_the_learned_potential_A": [[-0.1, 6.11, 7.03], [-7.56, 4.64, 7.03], [-1.86, 6.27, 6.86], [-4.35, 9.85, 6.86], [-4.97, 3.57, 8.34], [-2.48, 7.18, 8.35], [-1.89, 8.95, 8.38], [-4.38, 7.16, 8.38], [-0.01, 6.26, 9.96], [-7.47, 4.48, 9.96], [-1.91, 6.28, 9.94], [-4.39, 9.84, 9.94], [-4.98, 3.58, 11.49], [-2.49, 7.17, 11.49], [-1.9, 8.95, 11.49], [-4.39, 7.16, 11.49], [-0.01, 6.27, 13.04], [-7.47, 4.48, 13.04], [-1.91, 6.27, 13.04], [-4.39, 9.85, 13.04], [-4.98, 3.58, 14.59], [-2.49, 7.16, 14.59], [-1.91, 8.95, 14.59], [-4.39, 7.16, 14.59], [-0.01, 6.27, 16.14], [-7.47, 4.48, 16.14], [-1.91, 6.27, 16.14], [-4.39, 9.85, 16.14], [-4.98, 3.58, 17.69], [-2.49, 7.16, 17.69], [-1.91, 8.95, 17.69], [-4.39, 7.16, 17.69], [-0.02, 6.28, 19.25], [-7.46, 4.46, 19.23], [-1.91, 6.27, 19.26], [-4.38, 9.85, 19.24], [-4.97, 3.58, 20.81], [-2.49, 7.14, 20.81], [-1.9, 8.93, 20.8], [-4.39, 7.14, 20.83], [-0.02, 6.3, 22.45], [-7.52, 4.47, 22.28], [-1.94, 6.26, 22.43], [-4.42, 9.84, 22.27], [-5.1, 3.56, 23.91], [-2.68, 7.07, 23.92], [-2.09, 8.97, 23.88], [-4.64, 7.17, 24.01], [-5.07, 6.11, 7.03], [2.38, 4.64, 7.03], [-6.84, 6.27, 6.86], [0.62, 4.48, 6.86], [-4.97, 8.94, 8.34], [-7.46, 7.18, 8.35], [3.08, 3.58, 8.38], [0.59, 1.79, 8.38], [-4.98, 6.26, 9.96], [2.48, 4.48, 9.96], [-6.88, 6.28, 9.94], [0.58, 4.47, 9.94], [-4.98, 8.95, 11.49], [-7.47, 7.17, 11.49], [3.07, 3.58, 11.49], [0.58, 1.79, 11.49], [-4.98, 6.27, 13.04], [2.48, 4.48, 13.04], [-6.88, 6.27, 13.04], [0.58, 4.48, 13.04], [-4.98, 8.95, 14.59], [-7.47, 7.16, 14.59], [3.07, 3.58, 14.59], [0.58, 1.79, 14.59], [-4.98, 6.27, 16.14], [2.48, 4.48, 16.14], [-6.88, 6.27, 16.14], [0.58, 4.48, 16.14], [-4.98, 8.95, 17.69], [-7.47, 7.16, 17.69], [3.07, 3.58, 17.69], [0.58, 1.79, 17.69], [-4.97, 6.25, 19.23], [2.46, 4.49, 19.2], [-6.86, 6.25, 19.22], [0.57, 4.49, 19.24], [-5.0, 8.93, 20.73], [-7.47, 7.17, 20.7], [3.06, 3.58, 20.74], [0.58, 1.81, 20.78], [-5.0, 6.22, 22.36], [2.46, 4.58, 22.22], [-6.87, 6.21, 22.24], [0.58, 4.51, 22.31], [-5.11, 8.95, 23.68], [-7.48, 7.27, 23.55], [3.01, 3.63, 23.68], [0.66, 1.63, 23.85], [-0.1, 0.73, 7.03], [-2.59, 4.64, 7.03], [3.11, 6.27, 6.86], [-4.35, 4.48, 6.86], [0.0, 3.57, 8.34], [-2.48, 1.8, 8.35], [-1.89, 3.58, 8.38], [0.59, 7.16, 8.38], [-0.01, 0.89, 9.96], [-2.49, 4.48, 9.96], [3.06, 6.28, 9.94], [-4.39, 4.47, 9.94], [-0.01, 3.58, 11.49], [-2.49, 1.79, 11.49], [-1.9, 3.58, 11.49], [0.58, 7.16, 11.49], [-0.01, 0.9, 13.04], [-2.49, 4.48, 13.04], [3.07, 6.27, 13.04], [-4.39, 4.48, 13.04], [-0.01, 3.58, 14.59], [-2.49, 1.79, 14.59], [-1.91, 3.58, 14.59], [0.58, 7.16, 14.59], [-0.01, 0.9, 16.14], [-2.49, 4.48, 16.14], [3.07, 6.27, 16.14], [-4.39, 4.48, 16.14], [-0.01, 3.58, 17.69], [-2.49, 1.79, 17.69], [-1.91, 3.58, 17.69], [0.58, 7.16, 17.69], [-0.02, 0.9, 19.22], [-2.49, 4.48, 19.25], [3.06, 6.28, 19.25], [-4.39, 4.46, 19.27], [-0.03, 3.6, 20.76], [-2.52, 1.83, 20.76], [-1.92, 3.61, 20.85], [0.55, 7.16, 20.85], [-0.03, 0.87, 22.29], [-2.46, 4.45, 22.45], [3.07, 6.33, 22.28], [-4.38, 4.44, 22.43], [0.2, 3.45, 23.75], [-2.47, 1.8, 23.83], [-1.67, 3.54, 24.03], [0.62, 7.2, 24.02], [0.62, 1.08, 37.94], [-6.21, 7.79, 36.39], [0.01, 2.43, 36.74], [1.9, 3.22, 36.88], [-5.61, 9.68, 36.86], [0.61, 1.08, 35.26], [-6.27, 7.78, 34.54], [0.59, 1.08, 33.15], [3.07, 3.76, 33.07], [-5.05, 9.89, 33.22], [1.24, 3.0, 33.19], [-6.24, 7.79, 31.68], [0.59, 1.07, 31.12], [-6.32, 7.92, 29.43], [-0.07, 2.29, 29.54], [1.66, 3.21, 29.65], [-5.46, 9.71, 29.67], [0.75, 1.04, 28.01], [-6.4, 8.01, 27.49], [-9.01, 6.24, 25.92], [2.91, 3.95, 25.83], [-4.94, 9.82, 25.38], [0.84, 4.02, 25.4], [-7.3, 7.28, 25.37], [-0.62, 3.77, 37.94], [2.49, 5.1, 36.39], [-1.23, 5.12, 36.74], [0.66, 5.9, 36.88], [-1.88, 1.62, 36.86], [-0.63, 3.76, 35.26], [2.43, 5.1, 34.54], [-0.66, 3.76, 33.15], [1.83, 6.44, 33.07], [-1.32, 1.83, 33.22], [-0.0, 5.69, 33.19], [2.46, 5.1, 31.68], [-0.66, 3.76, 31.12], [2.54, 5.0, 29.6], [-1.12, 4.98, 29.7], [0.64, 5.81, 29.91], [-1.96, 1.7, 29.55], [-0.68, 3.84, 28.15], [2.37, 5.11, 27.59], [-1.3, 3.67, 26.1], [1.2, 6.06, 26.14], [-0.58, 1.99, 26.26], [-0.72, 5.65, 25.97], [2.8, 5.82, 25.02], [-1.87, 6.45, 37.94], [-3.72, 2.42, 36.39], [-2.47, 7.81, 36.74], [-5.56, 3.22, 36.88], [-3.12, 4.31, 36.86], [-1.87, 6.45, 35.26], [-3.78, 2.41, 34.54], [-1.9, 6.45, 33.15], [-4.38, 3.76, 33.07], [-2.56, 4.52, 33.22], [-1.24, 8.37, 33.19], [-3.76, 2.42, 31.68], [-1.9, 6.44, 31.12], [-3.87, 2.47, 29.62], [-2.67, 7.81, 29.8], [-5.78, 3.17, 30.0], [-3.0, 4.37, 29.89], [-1.84, 6.49, 28.61], [0.64, 7.12, 27.83], [-2.26, 6.64, 26.61], [-4.43, 3.59, 27.02], [-2.8, 4.77, 26.87], [-1.25, 8.34, 26.65], [-2.96, 2.55, 26.13], [-3.11, 9.14, 37.94], [-4.96, 5.1, 36.39], [-8.69, 5.12, 36.74], [-6.8, 5.9, 36.88], [-4.37, 6.99, 36.86], [-3.12, 9.14, 35.26], [-5.02, 5.1, 34.54], [-3.14, 9.13, 33.15], [-5.63, 6.44, 33.07], [-3.8, 7.21, 33.22], [-7.46, 5.69, 33.19], [-5.0, 5.1, 31.68], [-3.14, 9.13, 31.12], [-4.94, 4.96, 29.62], [-8.68, 5.32, 29.6], [-6.82, 5.91, 29.72], [-4.45, 7.0, 29.73], [-3.11, 9.12, 28.51], [-5.1, 5.39, 27.72], [-2.94, 9.04, 25.71], [-5.57, 6.47, 26.03], [-4.04, 7.5, 26.67], [-7.26, 5.33, 26.5], [-4.87, 4.74, 25.28]], "relaxed_positions_A": [[-0.1, 6.11, 7.03], [-7.56, 4.64, 7.03], [-1.86, 6.27, 6.86], [-4.35, 9.85, 6.86], [-4.97, 3.57, 8.34], [-2.48, 7.18, 8.35], [-1.89, 8.95, 8.38], [-4.38, 7.16, 8.38], [-0.01, 6.26, 9.96], [-7.47, 4.48, 9.96], [-1.91, 6.28, 9.94], [-4.39, 9.84, 9.94], [-4.98, 3.58, 11.49], [-2.49, 7.17, 11.49], [-1.9, 8.95, 11.49], [-4.39, 7.16, 11.49], [-0.01, 6.27, 13.04], [-7.47, 4.48, 13.04], [-1.91, 6.27, 13.04], [-4.39, 9.85, 13.04], [-4.98, 3.58, 14.59], [-2.49, 7.16, 14.59], [-1.91, 8.95, 14.59], [-4.39, 7.16, 14.59], [-0.01, 6.27, 16.14], [-7.47, 4.48, 16.14], [-1.91, 6.27, 16.14], [-4.39, 9.85, 16.14], [-4.98, 3.58, 17.69], [-2.49, 7.16, 17.69], [-1.91, 8.95, 17.69], [-4.39, 7.16, 17.69], [-0.02, 6.28, 19.26], [-7.45, 4.46, 19.25], [-1.91, 6.27, 19.26], [-4.38, 9.85, 19.23], [-4.97, 3.58, 20.84], [-2.48, 7.14, 20.84], [-1.9, 8.94, 20.82], [-4.38, 7.14, 20.82], [-0.01, 6.3, 22.47], [-7.51, 4.45, 22.35], [-1.93, 6.26, 22.43], [-4.41, 9.84, 22.27], [-5.13, 3.54, 23.94], [-2.65, 7.08, 23.99], [-2.09, 8.95, 23.94], [-4.63, 7.17, 24.0], [-5.07, 6.11, 7.03], [2.38, 4.64, 7.03], [-6.84, 6.27, 6.86], [0.62, 4.48, 6.86], [-4.97, 8.94, 8.34], [-7.46, 7.18, 8.35], [3.08, 3.58, 8.38], [0.59, 1.79, 8.38], [-4.98, 6.26, 9.96], [2.48, 4.48, 9.96], [-6.88, 6.28, 9.94], [0.58, 4.47, 9.94], [-4.98, 8.95, 11.49], [-7.47, 7.17, 11.49], [3.07, 3.58, 11.49], [0.58, 1.79, 11.49], [-4.98, 6.27, 13.04], [2.48, 4.48, 13.04], [-6.88, 6.27, 13.04], [0.58, 4.48, 13.04], [-4.98, 8.95, 14.59], [-7.47, 7.16, 14.59], [3.07, 3.58, 14.59], [0.58, 1.79, 14.59], [-4.98, 6.27, 16.14], [2.48, 4.48, 16.14], [-6.88, 6.27, 16.14], [0.58, 4.48, 16.14], [-4.98, 8.95, 17.69], [-7.47, 7.16, 17.69], [3.07, 3.58, 17.69], [0.58, 1.79, 17.69], [-4.96, 6.25, 19.25], [2.47, 4.49, 19.22], [-6.86, 6.25, 19.22], [0.57, 4.49, 19.23], [-4.98, 8.92, 20.75], [-7.46, 7.16, 20.73], [3.07, 3.58, 20.74], [0.59, 1.81, 20.77], [-4.98, 6.22, 22.38], [2.49, 4.58, 22.25], [-6.85, 6.2, 22.24], [0.61, 4.51, 22.31], [-5.07, 8.95, 23.73], [-7.44, 7.25, 23.61], [3.04, 3.62, 23.7], [0.71, 1.64, 23.83], [-0.1, 0.73, 7.03], [-2.59, 4.64, 7.03], [3.11, 6.27, 6.86], [-4.35, 4.48, 6.86], [0.0, 3.57, 8.34], [-2.48, 1.8, 8.35], [-1.89, 3.58, 8.38], [0.59, 7.16, 8.38], [-0.01, 0.89, 9.96], [-2.49, 4.48, 9.96], [3.06, 6.28, 9.94], [-4.39, 4.47, 9.94], [-0.01, 3.58, 11.49], [-2.49, 1.79, 11.49], [-1.9, 3.58, 11.49], [0.58, 7.16, 11.49], [-0.01, 0.9, 13.04], [-2.49, 4.48, 13.04], [3.07, 6.27, 13.04], [-4.39, 4.48, 13.04], [-0.01, 3.58, 14.59], [-2.49, 1.79, 14.59], [-1.91, 3.58, 14.59], [0.58, 7.16, 14.59], [-0.01, 0.9, 16.14], [-2.49, 4.48, 16.14], [3.07, 6.27, 16.14], [-4.39, 4.48, 16.14], [-0.01, 3.58, 17.69], [-2.49, 1.79, 17.69], [-1.91, 3.58, 17.69], [0.58, 7.16, 17.69], [-0.01, 0.9, 19.24], [-2.49, 4.48, 19.27], [3.06, 6.28, 19.24], [-4.39, 4.46, 19.26], [-0.01, 3.6, 20.78], [-2.51, 1.83, 20.78], [-1.91, 3.61, 20.85], [0.56, 7.15, 20.83], [-0.0, 0.87, 22.31], [-2.44, 4.45, 22.5], [3.09, 6.33, 22.29], [-4.38, 4.44, 22.44], [0.25, 3.44, 23.77], [-2.44, 1.83, 23.87], [-1.61, 3.55, 24.03], [0.66, 7.22, 23.98], [0.63, 1.06, 38.04], [-6.2, 7.77, 36.5], [0.02, 2.41, 36.84], [1.91, 3.2, 36.98], [-5.6, 9.66, 36.96], [0.62, 1.06, 35.37], [-6.26, 7.76, 34.64], [0.6, 1.06, 33.25], [3.08, 3.74, 33.17], [-5.04, 9.87, 33.33], [1.25, 2.98, 33.3], [-6.23, 7.77, 31.79], [0.6, 1.05, 31.22], [-6.34, 7.87, 29.47], [-0.03, 2.24, 29.64], [1.68, 3.25, 29.82], [-5.49, 9.64, 29.87], [0.74, 0.95, 28.09], [-6.39, 8.04, 27.55], [-8.91, 6.17, 26.01], [2.96, 4.0, 25.84], [-4.95, 9.8, 25.36], [0.87, 4.04, 25.41], [-7.22, 7.26, 25.4], [-0.61, 3.75, 38.04], [2.5, 5.08, 36.5], [-1.22, 5.1, 36.84], [0.67, 5.88, 36.98], [-1.87, 1.6, 36.96], [-0.62, 3.74, 35.37], [2.44, 5.08, 34.64], [-0.65, 3.74, 33.25], [1.84, 6.42, 33.17], [-1.31, 1.81, 33.33], [0.01, 5.67, 33.3], [2.47, 5.08, 31.79], [-0.65, 3.74, 31.22], [2.54, 5.03, 29.67], [-1.09, 4.94, 29.77], [0.63, 5.82, 29.99], [-1.93, 1.68, 29.69], [-0.66, 3.82, 28.21], [2.4, 5.09, 27.66], [-1.21, 3.67, 26.14], [1.3, 6.04, 26.21], [-0.47, 2.0, 26.3], [-0.63, 5.68, 26.14], [2.86, 5.85, 25.02], [-1.86, 6.43, 38.04], [-3.71, 2.4, 36.5], [-2.46, 7.79, 36.84], [-5.55, 3.2, 36.98], [-3.11, 4.29, 36.96], [-1.86, 6.43, 35.37], [-3.77, 2.39, 34.64], [-1.89, 6.43, 33.25], [-4.37, 3.74, 33.17], [-2.55, 4.5, 33.33], [-1.23, 8.35, 33.3], [-3.75, 2.4, 31.79], [-1.89, 6.42, 31.22], [-3.88, 2.52, 29.73], [-2.68, 7.78, 29.9], [-5.8, 3.13, 30.01], [-2.98, 4.42, 29.9], [-1.85, 6.47, 28.67], [0.81, 7.2, 27.91], [-2.21, 6.69, 26.68], [-4.34, 3.61, 27.05], [-2.75, 4.79, 26.81], [-1.12, 8.33, 26.61], [-2.89, 2.56, 26.11], [-3.1, 9.12, 38.04], [-4.95, 5.08, 36.5], [-8.68, 5.1, 36.84], [-6.79, 5.88, 36.98], [-4.36, 6.97, 36.96], [-3.11, 9.12, 35.37], [-5.01, 5.08, 34.64], [-3.13, 9.11, 33.25], [-5.62, 6.42, 33.17], [-3.79, 7.19, 33.33], [-7.45, 5.67, 33.3], [-4.99, 5.08, 31.79], [-3.13, 9.11, 31.22], [-4.93, 4.94, 29.7], [-8.71, 5.28, 29.7], [-6.84, 5.88, 29.79], [-4.48, 7.02, 29.83], [-3.1, 9.07, 28.55], [-4.99, 5.39, 27.79], [-2.94, 9.11, 25.94], [-5.49, 6.42, 26.04], [-4.04, 7.51, 26.72], [-7.12, 5.38, 26.66], [-4.85, 4.73, 25.29]], "largest_force_eV_per_A": 0.067}, "notes_on_the_results": {"warnings": ["The joined cell has rearranged, moving an atom of O in TaO₂ by 1.5 Å, and another search could end elsewhere.", "Alone, the slab of TaO₂ has rearranged, moving an atom of O by 1.3 Å. Its bare levels are that slab's, and the work is measured against it."]}, "run_times": ["structure search with the learned potential PET-MAD and D3 (240 atoms): 550 s on 16 vCPUs (Intel Xeon).", "r²SCAN+rVV10 potentials and edges of a bulk crystal in our DFT code (4 atoms): 4 s on 16 vCPUs (AMD EPYC).", "HSE06 band edges of a bulk crystal in our DFT code (4 atoms): 8 s on 16 vCPUs (Intel Xeon).", "r²SCAN+rVV10 relaxation of a slab in our DFT code, 3 runs (96 to 240 atoms): 105 to 947 s each on 16 vCPUs (AMD EPYC, Intel Xeon).", "r²SCAN+rVV10 single point of a slab in our DFT code (240 atoms): 900 s on 60 vCPUs (Intel Xeon).", "r²SCAN+rVV10 single point of a slab in our DFT code, 2 runs (96 to 144 atoms): 116 to 200 s each on 16 vCPUs (AMD EPYC, Intel Xeon)."]}